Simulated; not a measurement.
{"step": "C2H5* → C2H4* + H*", "face": "Ir(211)", "method": "r²SCAN+rVV10 single points in two plane-wave PAW programs, our DFT code and VASP 6.6.1 (at 600 eV, mostly on its GW or hard potentials, with real-space projectors and from a rough start in RPBE), on a saddle and the minima on its two sides, as rev-vdW-DF2 made them from a learned potential's path. They share the slab of 72 atoms, the k-mesh and the smearing. Both values are without spin, so that they can be compared. rev-vdW-DF2 found no moment at the saddle, though r²SCAN may have a lower, magnetic state. The minima needn't be the lowest states of the reactants and products, and a star marks what is adsorbed. This tests the programs, and says nothing of the functional's own error.", "bonded": {"before": "C to 1 Ir; H to 1 Ir", "top": "C to 1 Ir (×2); H to 1 Ir", "after": "C to 1 Ir (×2); H to 2 Ir"}, "top_above_the_minimum_before_it_eV": {"our DFT code": 0.208, "VASP": 0.208, "difference": "0.000 eV, 0.0% of their mean size"}, "top_above_the_minimum_after_it_eV": {"our DFT code": 0.963, "VASP": 0.963, "difference": "0.000 eV, 0.0% of their mean size"}, "run_times": ["r²SCAN+rVV10 single point on a slab in our DFT code, with a search for lower electronic states, 3 runs (79 atoms): 158 to 409 s each on 16 vCPUs (AMD EPYC, Intel Xeon)."]}